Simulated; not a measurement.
{"title": "Diffusion of Cr through Ti₂AlN, as an interstitial", "series": ["Cr in conducting nitrides, between the sites", "Guests in Ti₂AlN, between the sites"], "method": "Plane-wave PAW DFT in our DFT code, in a neutral periodic cell of the ideal crystal, of fixed size, at 0 K, with no zero-point energy or spin–orbit coupling. The learned potential PET-OMat-S 1.0 proposed starting structures, and gives none of the values. r²SCAN relaxed them with quicker settings: a 2×2×2 k-mesh, a smearing of 0.2 eV, coarser grids, larger cores for a host's late metals, and plane waves that fade out around 390 eV. r²SCAN's energies are single points at those structures, on a 6×6×5 mesh (interpolated from a coarser one) with that cutoff at 510 eV and a search for lower electronic and magnetic states, and are extrapolated from a smearing of 0.1 eV to none. PBEsol, RPBE and optB86b-vdW gave single points on the coarse mesh, with spin only where r²SCAN has moments and with those structures stretched to each one's own lattice, and take r²SCAN's correction for the mesh.", "search": "The potential found 21 forms and tried 64 paths between them. r²SCAN then made 15 relaxations, screened the saddles that could matter by single points, and made 12 climbing-image elastic bands, from bent starts. No saddle's vibrations were calculated. The search lets the guest push out a host atom that stays near, but adds no other defect to the ideal crystal. This is diffusion through the perfect lattice, while in a real film grain boundaries are often much faster.", "definitions": "The migration barrier is the highest saddle of the lowest path found on which the guest can travel without end, over the defect's lowest form. The highest saddle over the guest's own element is the solution energy plus the barrier. The guest comes from body-centred cubic Cr, begun antiferromagnetic, whose atoms' moments, in μB, are 2.5 in r²SCAN, 0.0 in PBEsol, 1.4 in RPBE and 0.8 in optB86b-vdW. A relaxation volume is by how much the defect would swell the crystal at a fixed shape (which the bulk modulus also assumes), and directions are on the conventional cell's three axes.", "known_errors": "Interstitials' barriers in compounds haven't been checked against measurements. In tests, a final mesh 1.6 times as dense moved 9 barriers by 0.01 eV on average (0.4% of their size, and 0.03 eV at most), and 21 vacancies' formation energies by 0.03 eV on average (1.4% of their size, and 0.13 eV at most). Cells of twice the size moved 14 barriers by 0.09 eV on average (3.0% of their size, and 0.39 eV at most), and 12 vacancies' formation energies by 0.07 eV on average (2.3% of their size, and 0.29 eV at most). VASP in our DFT code's place moved 7 barriers by 0.01 eV on average (0.3% of their size, and 0.02 eV at most), and 4 vacancies' formation energies by 0.01 eV on average (0.3% of their size, and 0.02 eV at most). The search can miss a lower path or form. Of 53 routes that a test searched again, twice as hard and with other potentials, 4 ended with a saddle or a resting form over 0.1 eV lower, and 2 with one that much higher, by up to 23% of the barrier. ", "host": {"name": "Ti₂AlN", "structure": "layered MAX phase", "space_group": "P6_3/mmc (194)", "r²SCAN lattice constants, Å": [2.977, 2.977, 13.621], "r²SCAN bulk modulus, GPa": 167, "supercell": "128 sites, at least 11.91 Å from their images", "formation energy, eV per atom": {"r²SCAN": -1.3, "PBEsol": -1.29, "RPBE": -1.07, "optB86b-vdW": -1.28}, "r²SCAN mean Bader charges, e": {"Ti": 1.36, "Al": -0.84, "N": -1.88}}, "values": {"migration barrier, eV": {"r²SCAN": 0.29, "PBEsol": 0.32, "RPBE": 0.27, "optB86b-vdW": 0.31}, "solution energy, eV": {"r²SCAN": 3.11, "PBEsol": 3.37, "RPBE": 3.1, "optB86b-vdW": 3.22}, "highest saddle over the guest's own element, eV": {"r²SCAN": 3.4, "PBEsol": 3.69, "RPBE": 3.36, "optB86b-vdW": 3.52}, "directions": "That barrier is for travel within the (0 0 1) plane or any equivalent.", "migration barrier in all three dimensions (an upper bound), eV": {"r²SCAN": 5.64, "PBEsol": 4.87, "RPBE": 4.87, "optB86b-vdW": 4.85}, "agreement": "r²SCAN, PBEsol, RPBE and optB86b-vdW put the migration barrier from 0.27 to 0.32 eV, a spread of 17% of r²SCAN's value."}, "rates": {"about": "Each is log₁₀ of a rate in s⁻¹, as ν exp(−E/kT) with that functional's energy. ν is 3.8 THz, the frequency in a sine-shaped well of the limiting hop's r²SCAN height, length and mass. That leaves out the entropy and the number of equivalent hops, which can add two or more decades, and an error of 0.1 eV is 0.75 decades at 400 °C. Where the barrier is under a few kT, this law doesn't hold.", "one interstitial's passages over the highest saddle": {"100 °C": {"r²SCAN": 8.7, "PBEsol": 8.3, "RPBE": 9.0, "optB86b-vdW": 8.4}, "400 °C": {"r²SCAN": 10.4, "PBEsol": 10.2, "RPBE": 10.6, "optB86b-vdW": 10.3}, "800 °C": {"r²SCAN": 11.2, "PBEsol": 11.1, "RPBE": 11.3, "optB86b-vdW": 11.1}}}, "the lowest form, in r²SCAN": {"form": "The guest lies off the sites, 0.86 Å from the nearest. Empty or shared site: Al (0.9 Å from the guest). An atom of Al lies off the sites, 2.29 Å from the guest.", "guest's nearest atoms' distances, Å": {"Al": [2.29, 2.42, 2.66, 2.68], "Ti": [2.54, 2.54, 2.93, 2.93]}, "guest's moment, μB": 2.93, "relaxation volume, Å³": 12.3, "guest's moment in the other methods, μB": {"PBEsol": 1.26, "RPBE": 2.09, "optB86b-vdW": 1.45}, "atoms around the guest (x y z from it, Å)": "Al 1.70 -1.52 0.00; Al -1.29 2.05 0.00; Ti -1.13 0.11 2.28; Ti -1.13 0.11 -2.28; Al -2.56 -0.73 0.00; Al 1.95 1.84 0.00; Ti 1.90 0.09 -2.22; Ti 1.90 0.09 2.22; Ti 0.40 -2.48 2.21; Ti 0.40 -2.48 -2.20; Ti 0.38 2.63 -2.20; Ti 0.38 2.63 2.20; Al -1.12 -3.31 0.00"}, "the highest saddle, in r²SCAN": {"on a hop in which": "an atom of Al moves 1.34 Å and the guest moves 1.03 Å", "guest's nearest atoms' distances, Å": {"Al": [2.28, 2.28, 2.36], "Ti": [2.71, 2.71, 2.81, 2.81, 2.91, 2.91]}, "guest's Bader charge, e": -1.84, "guest's Bader volume, Å³": 21.9, "guest's moment, μB": 3.06, "relaxation volume, Å³": 13.8, "guest's moment in the other methods, μB": {"PBEsol": 1.99, "RPBE": 2.53, "optB86b-vdW": 2.15}, "atoms around the guest (x y z from it, Å)": "Al -1.84 1.35 0.00; Al 0.65 -2.18 0.00; Al 1.93 1.36 0.00; Ti -1.38 -0.65 -2.23; Ti -1.38 -0.65 2.24; Ti 1.61 -0.65 -2.21; Ti 1.61 -0.65 2.21; Ti 0.10 1.90 -2.20; Ti 0.10 1.90 2.20; Al -2.79 -1.51 0.00; N 0.12 0.20 -3.41; N 0.12 0.20 3.42"}, "path": {"about": "Energies here are r²SCAN's with the quicker settings, over form A, which is the lowest with the final ones. These hops can be repeated without end, and each round advances the guest by 2.98 Å along [1 1 0] on average.", "forms": {"A": {"energy, eV": 0.0, "form": "The guest lies off the sites, 0.86 Å from the nearest. Empty or shared site: Al (0.9 Å from the guest). An atom of Al lies off the sites, 2.29 Å from the guest."}, "B": {"energy, eV": 0.28, "form": "The guest lies off the sites, 1.71 Å from the nearest."}}, "hops": [{"from": "A", "to": "B", "in which": "an atom of Al moves 1.34 Å and the guest moves 1.03 Å", "top, eV": 0.3}, {"from": "B", "to": "A", "in which": "an atom of Al moves 1.34 Å and the guest moves 1.03 Å", "top, eV": 0.3}, {"from": "A", "to": "A", "in which": "the guest moves 0.93 Å", "top, eV": 0.03}]}, "run_times": ["r²SCAN relaxation of the perfect supercell, in our DFT code (128 atoms): 70 s on 16 vCPUs (AMD EPYC).", "r²SCAN single points at the full cutoff, on the fine mesh with a search for lower electronic states, and on the coarse mesh, in our DFT code (128 atoms): 373 s on 32 vCPUs (AMD EPYC).", "single points in PBEsol, RPBE, optB86b-vdW, in our DFT code (128 atoms): 147 s on 8 vCPUs (AMD EPYC).", "relaxations of a reference crystal or molecule in each functional, in our DFT code, 10 runs (1 to 8 atoms): 6 to 39 s each on 8 vCPUs (AMD EPYC, Intel Xeon).", "a search for forms and paths with the learned potential PET-OMat-S 1.0, which only proposes structures (129 atoms): 1,177 s on 8 vCPUs (AMD EPYC).", "a stretch of the search for the lowest path, which is many r²SCAN relaxations and elastic bands, in our DFT code (129 atoms): 929 s on one H100.", "r²SCAN single points at the full cutoff, on the fine mesh with a search for lower electronic states, and on the coarse mesh, in our DFT code, 4 runs (129 atoms): 32 to 42 s each on one H100.", "single points in PBEsol, RPBE, optB86b-vdW, in our DFT code (129 atoms): 96 s on one H100."]}